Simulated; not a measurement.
{"title": "Zn dissolved in NbB₂", "series": ["Guests in NbB₂, between the sites", "Guests in NbB₂, on the B site", "Guests in NbB₂, on the Nb site", "Zn in conducting borides, oxides and phosphides, between the sites", "Zn in conducting borides, oxides and phosphides, on a metal's site", "Zn in conducting borides, oxides and phosphides, on a non-metal's site"], "method": "Plane-wave PAW DFT in our DFT code, in a neutral periodic cell of the ideal crystal, of fixed size, at 0 K, with no zero-point energy or spin–orbit coupling. The learned potential PET-OMat-S 1.0 proposed starting structures, and gives none of the values. r²SCAN relaxed them with quicker settings: a 2×2×2 k-mesh, a smearing of 0.2 eV, coarser grids, larger cores for a host's late metals, and plane waves that fade out around 390 eV. r²SCAN's energies are single points at those structures, on a 6×6×5 mesh (interpolated from a coarser one) with that cutoff at 390 eV and a search for lower electronic and magnetic states, and are extrapolated from a smearing of 0.1 eV to none. PBEsol, RPBE and optB86b-vdW gave single points on the coarse mesh, with spin only where r²SCAN has moments and with those structures stretched to each one's own lattice, and take r²SCAN's correction for the mesh.", "definitions": "A solution energy is that of putting one guest atom in the crystal, and is positive where that costs energy. The guest comes from hexagonal close-packed Zn. A removed host atom joins its own pure element (body-centred cubic Nb; α-rhombohedral B), so energies for different sites aren't for one equilibrium. A relaxation volume is by how much the defect would swell the crystal at a fixed shape (which the bulk modulus also assumes), from the cell's pressure. The strain energy is roughly what that swelling would take off the solution energy, and hasn't been taken off.", "known_errors": "These solution energies haven't been checked against measurements. In tests, a final mesh 1.6 times as dense moved 9 solution energies by 0.03 eV on average (0.9% of their size, and 0.06 eV at most). Cells of twice the size moved 15 solution energies by 0.05 eV on average (1.4% of their size, and 0.19 eV at most). VASP in our DFT code's place moved 9 solution energies by 0.01 eV on average (0.3% of their size, and 0.03 eV at most).", "host": {"name": "NbB₂", "structure": "AlB₂ type", "space_group": "P6/mmm (191)", "r²SCAN lattice constants, Å": [3.102, 3.102, 3.324], "r²SCAN bulk modulus, GPa": 297, "supercell": "192 sites, at least 12.41 Å from their images", "formation energy, eV per atom": {"r²SCAN": -0.75, "PBEsol": -0.79, "RPBE": -0.71, "optB86b-vdW": -0.74}, "r²SCAN mean Bader charges, e": {"Nb": 1.42, "B": -0.71}}, "sites": {"on the Nb site": {"solution energy, eV": {"against pure Nb": {"r²SCAN": 3.07, "PBEsol": 3.26, "RPBE": 3.05, "optB86b-vdW": 3.1}}, "agreement": "r²SCAN, PBEsol, RPBE and optB86b-vdW put it from 3.05 to 3.26 eV, a spread of 7% of r²SCAN's value.", "in r²SCAN": {"guest's nearest atoms' distances, Å": {"B": [2.43, 2.43, 2.43, 2.43, 2.43, 2.43, 2.44, 2.44, 2.44, 2.44, 2.44, 2.44], "Nb": [3.09, 3.09, 3.09, 3.1, 3.1, 3.1]}, "guest's Bader charge, e": 0.99, "guest's Bader volume, Å³": 8.9, "guest's moment, μB": 0.0, "relaxation volume, Å³": -0.8, "those distances in the perfect crystal, Å": {"B": [2.44, 2.44, 2.44, 2.44, 2.44, 2.44, 2.44, 2.44, 2.44, 2.44, 2.44, 2.44], "Nb": [3.1, 3.1, 3.1, 3.1, 3.1, 3.1]}, "guest's distance from the site, Å": 0.01, "largest move of a host atom, Å": 0.05, "strain energy of the fixed cell, eV": 0.0, "atoms around the guest (x y z from it, Å)": "B -1.53 -0.89 1.67; B -1.53 -0.89 -1.67; B 0.01 -1.77 1.66; B -1.53 0.89 1.67; B -1.53 0.89 -1.67; B 0.01 -1.77 -1.66; B 0.01 1.78 1.66; B 0.01 1.78 -1.66; B 1.54 -0.88 1.67; B 1.54 -0.88 -1.67; B 1.54 0.89 1.67; B 1.54 0.89 -1.67; Nb -3.09 0.00 0.00; Nb -1.55 -2.68 0.00; Nb -1.55 2.68 0.00; Nb 1.56 -2.68 0.00; Nb 3.10 0.00 0.00; Nb 1.56 2.68 0.00; Nb 0.01 0.00 3.37; Nb 0.01 0.00 -3.37"}}, "on the B site": {"solution energy, eV": {"against pure B": {"r²SCAN": 2.61, "PBEsol": 2.72, "RPBE": 2.83, "optB86b-vdW": 2.72}}, "agreement": "r²SCAN, PBEsol, RPBE and optB86b-vdW put it from 2.61 to 2.83 eV, a spread of 8% of r²SCAN's value.", "in r²SCAN": {"guest's nearest atoms' distances, Å": {"B": [1.97, 1.97, 1.97], "Nb": [2.55, 2.55, 2.55, 2.55, 2.55, 2.55]}, "guest's Bader charge, e": -0.45, "guest's Bader volume, Å³": 11.0, "guest's moment, μB": 0.0, "relaxation volume, Å³": 9.4, "those distances in the perfect crystal, Å": {"B": [1.79, 1.79, 1.79]}, "guest's distance from the site, Å": 0.0, "largest move of a host atom, Å": 0.18, "strain energy of the fixed cell, eV": 0.05, "atoms around the guest (x y z from it, Å)": "B 1.70 0.98 0.00; B -1.70 0.98 0.00; B 0.00 -1.97 0.00; Nb -1.62 -0.93 1.74; Nb 1.62 -0.93 1.74; Nb -1.62 -0.93 -1.74; Nb 1.62 -0.93 -1.74; Nb 0.00 1.87 1.74; Nb 0.00 1.87 -1.74; B 1.56 -2.71 0.00; B -1.56 -2.71 0.00; B -1.57 2.71 0.00; B 1.57 2.71 0.00; B 3.13 0.00 0.00; B -3.13 0.00 0.00; B 0.00 0.00 3.31; B 0.00 0.00 -3.31"}}, "added, as an interstitial": {"solution energy, eV": {"r²SCAN": 7.37, "PBEsol": 7.54, "RPBE": 7.39, "optB86b-vdW": 7.35}, "agreement": "r²SCAN, PBEsol, RPBE and optB86b-vdW put it from 7.35 to 7.54 eV, a spread of 3% of r²SCAN's value.", "in r²SCAN": {"form": "The guest is on a site of B, 0.05 Å from its centre. Empty or shared site: B (1.7 Å from the guest). An atom of B (2.0 Å from the guest) lies off the sites, 1.55 Å from an atom of B. An atom of B (2.0 Å from the guest) lies off the sites, 1.55 Å from an atom of B.", "guest's nearest atoms' distances, Å": {"B": [1.98, 1.98, 2.03, 2.04]}, "guest's moment, μB": 0.0, "relaxation volume, Å³": 19.6, "atoms around the guest (x y z from it, Å)": "B 1.69 1.02 0.00; B -1.69 1.02 0.00; B 0.00 -1.88 0.78; B 0.00 -1.88 -0.78; Nb 0.00 1.91 1.74; Nb 0.00 1.91 -1.74; Nb -1.64 -0.84 1.86; Nb -1.64 -0.84 -1.86; Nb 1.64 -0.84 -1.86; Nb 1.64 -0.84 1.86; B 1.44 -2.60 0.00; B -1.44 -2.60 0.00; B 3.12 0.04 0.00; B -3.12 0.04 0.00; B 1.57 2.75 0.00; B -1.57 2.75 0.00; B 0.00 0.06 3.36; B 0.00 0.06 -3.36", "strain energy of the fixed cell, eV": 0.2}}}, "notes_on_the_results": {"doubts": ["In r²SCAN this ideal crystal would gain by forming vacancies at any chemical potentials, so a real one probably differs from it, and nothing is given for an equilibrium."]}, "run_times": ["r²SCAN relaxation of the perfect supercell, in our DFT code (192 atoms): 84 s on 16 vCPUs (AMD EPYC).", "r²SCAN single points at the full cutoff, on the fine mesh with a search for lower electronic states, and on the coarse mesh, in our DFT code (192 atoms): 821 s on 16 vCPUs (AMD EPYC).", "single points in PBEsol, RPBE, optB86b-vdW, in our DFT code (192 atoms): 158 s on 8 vCPUs (AMD EPYC).", "relaxations of a reference crystal or molecule in each functional, in our DFT code, 8 runs (1 to 36 atoms): 5 to 49 s each on 8 vCPUs (AMD EPYC).", "a search for single sites' forms with the learned potential PET-OMat-S 1.0, which only proposes structures, 2 runs (192 atoms): 86 to 105 s each on 4 vCPUs (AMD EPYC).", "r²SCAN relaxations of one site, in our DFT code, 2 runs (192 atoms): 166 to 208 s each on 8 vCPUs (Intel Xeon 6975P-C, Intel Xeon Platinum 8488C).", "r²SCAN single points at the full cutoff, on the fine mesh with a search for lower electronic states, and on the coarse mesh, in our DFT code, 7 runs (192 to 193 atoms): 31 to 42 s each on one H100.", "single points in PBEsol, RPBE, optB86b-vdW, in our DFT code, 3 runs (192 to 193 atoms): 11 to 28 s each on one H100.", "a search for forms and paths with the learned potential PET-OMat-S 1.0, which only proposes structures (193 atoms): 2,459 s on 8 vCPUs (AMD EPYC).", "a stretch of the search for the lowest path, which is many r²SCAN relaxations and elastic bands, in our DFT code, 2 runs (193 atoms): 1,074 to 1,116 s each on one H100.", "a search for forms and paths with the learned potential PET-MAD-S 1.6, which only proposes structures (193 atoms): 6,791 s on 8 vCPUs (AMD EPYC)."]}